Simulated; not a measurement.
{"property": "how strain changes a point defect's energies", "host": "crystalline InGaZnO4 with Ga and Zn ordered", "formula": "InGaZnO4", "defect": "a vacancy of O paired with a vacancy of Zn", "symbol": "v_O–v_Zn", "method": "Plane-wave PAW DFT, in a supercell of 168 sites with one k-point away from Γ, Gaussian smearing of 0.01 eV and no symmetry, at 0 K and without vibrations, dispersion or spin–orbit coupling. Each charge starts from its own lowest site, structure and spin, which a search of many sites, rebonded shapes and random moves had found in r²SCAN and HSE06, without strain and with an older build. At the charge +2 the start is instead a lower state that another HSE06 run had found. HSE06 relaxed the atoms to 0.005 eV/Å without strain, and to 0.01 at each strain of the series. DD-r²SCAN, r²SCAN and HSEsol each moved the atoms again, without strain. Each method has its own lattice and elastic constants, and its cutoff's middle is 510 eV in HSE06, 570 eV in DD-r²SCAN, 570 eV in r²SCAN and 570 eV in HSEsol. DD-r²SCAN is a dielectric-dependent global hybrid on r²SCAN, whose 24.7% of exact exchange is the inverse of r²SCAN's optical permittivity. Each relaxed cell was searched for lower electronic states, with an open shell's net spin held. A strained one starts from the unstrained structure and magnetic order, so another form may come lower under strain. Dipoles come from the stress less the perfect supercell's, averaged over the defect's own symmetry. Charged formation energies have Kumagai and Oba's correction, with r²SCAN's static permittivity and its slope in the strain. Their dipoles take the band edge's own slope, in place of the program's estimated offset.", "known_error": "Against measurements, and as a share of their mean size, HSE06 missed the volumes of 12 dopants in Si, Ge, GaAs and diamond by 20% on average, the pressure shifts of 16 levels in Si, Ge, GaAs and InP by 19%, and the traceless dipoles of 6 defects in Si and diamond by 26%, with every clear sign right. Most of those levels' shifts are largely the band's own. No other host was checked, and so no oxide or nitride.", "definitions": "Strain and stress are positive in tension. The conventional cell's a lies along x and its b in the plane of x and y, and tensors are listed as xx, yy, zz, yz, xz and xy. The elastic dipole is minus the formation energy's slope in the strain, with the atoms' chemical potentials fixed. The relaxation volume is that energy's slope in the pressure, where 1 Å³ is 6.24 meV/GPa. It's the crystal's change of volume at a fixed number of sites. An atom's listed neighbours are only its nearest, and may leave out bonds that are over about a tenth longer. So these volumes and the series leave out the new site that a vacancy's atom may take elsewhere, which its formation volume and enthalpy would include. A charged defect's values depend on where its electrons go, and have the Fermi level tied to the valence band's top unless they name the conduction band. Where a strain splits either edge, dipoles and slopes take its mean, while the series takes the highest valence state and the lowest conduction one. Under biaxial strain the crystal is a film on the named plane with a free face, and under uniaxial stress a bar along the named direction with free sides, both by linear elasticity. The values hold only for the printed form and its copies under the host's symmetry. Any form on an unlike site or along an unlike bond wasn't strained, though it can lie close in energy and have slopes of the other sign.", "notes": ["All the methods share a supercell and k-point that needn't have the host's symmetry. Where an unpaired electron has nearly equal orbitals to choose from, that can pick one or turn the dipole.", "r²SCAN has no value for the charge +1, since its spin was shared out differently."], "host_crystal": {"space_group": "P2/m", "a_b_c_Å": {"HSE06": [5.751, 3.292, 8.862], "DD-r²SCAN": [5.718, 3.272, 8.774], "r²SCAN": [5.758, 3.296, 8.828], "HSEsol": [5.709, 3.269, 8.758]}, "β_in_HSE06_degrees": 103.1, "volume_per_atom_Å3": {"HSE06": 11.67, "DD-r²SCAN": 11.42, "r²SCAN": 11.65, "HSEsol": 11.37}, "bulk_modulus_GPa": {"HSE06": 171, "DD-r²SCAN": 189, "r²SCAN": 176, "HSEsol": 187}, "elastic_constants_in_HSE06_GPa": {"C11": 278, "C12": 146, "C13": 133, "C15": 8, "C22": 283, "C23": 132, "C25": -10, "C33": 206, "C35": 2, "C44": 73, "C46": -11, "C55": 71, "C66": 66}, "band_gap_eV": {"HSE06": 3.03, "DD-r²SCAN": 4.2, "r²SCAN": 1.79, "HSEsol": 3.04}, "gap_under_pressure_meV_per_GPa": {"HSE06": 23.1, "DD-r²SCAN": 23.0, "r²SCAN": 19.7, "HSEsol": 22.7}, "dipole_to_add_per_unit_charge_for_the_conduction_band_in_HSE06_eV": [6.1, 8.3, 1.0, 0.0, 0.0, 0.0]}, "states": [{"charge": 2, "net_spin_μB": 0, "structure_in_HSE06": {"point_group_within_0.1_Å": "1", "in_words": "One O lies between the sites, with 1 O at 1.46 Å and 1 In at 2.12 Å. A site of Zn, which in the perfect crystal has 5 neighbours at a mean 2.06 Å, is empty, with 1 O at 1.75 Å, 1 O at 2.14 Å and 1 O at 2.37 Å from its middle. A site of O, which in the perfect crystal has 4 neighbours at a mean 2.12 Å, is empty, with 3 In at 2.23 to 2.29 Å from its middle. A site of O, which in the perfect crystal has 4 neighbours at a mean 2.00 Å, is empty, with 1 Ga at 2.15 Å, 1 Zn at 2.19 Å and 1 Ga at 2.35 Å from its middle. The host's other largest moves are O by 0.50 Å and O by 0.34 Å.", "nearest_atoms_Å": ["O -0.16 -0.87 -0.48", "O -0.60 -1.71 0.62", "In -0.62 -2.01 -2.22", "O 2.49 -0.28 1.04", "Ga -2.77 1.39 0.77", "Zn 0.52 3.20 0.72", "In -0.62 1.45 -2.30", "O -2.29 1.39 2.67", "In 2.44 -0.30 -2.36", "Ga -0.57 1.34 3.43", "O 0.24 -0.24 3.06"]}, "Bader_charges_and_volumes_in_HSE06": "O -0.67 e and 15.5 Å³; the perfect host's Ga +1.99 e and 8.0 Å³; the perfect host's In +1.98 e and 11.6 Å³; the perfect host's O -1.33 e and 13.1 Å³; the perfect host's Zn +1.35 e and 9.8 Å³", "elastic_dipole_eV": {"HSE06": [9.9, -1.3, 3.0, 3.6, 2.9, -0.7], "DD-r²SCAN": [8.9, -2.1, 2.3, 4.2, 3.2, -0.9], "r²SCAN": [8.5, -1.9, 3.2, 4.3, 2.8, -0.8], "HSEsol": [8.9, -1.8, 2.8, 4.0, 2.9, -0.7]}, "relaxation_volume_Å3": {"HSE06": 3.4, "DD-r²SCAN": 2.4, "r²SCAN": 2.9, "HSEsol": 2.7}, "relaxation_volume_with_the_Fermi_level_at_the_conduction_band_Å3": {"HSE06": 10.8, "DD-r²SCAN": 9.8, "r²SCAN": 9.3, "HSEsol": 10.0}, "slopes_of_the_formation_energy": {"meV_per_%_of_biaxial_strain": {"(0 0 1)": {"HSE06": -49, "DD-r²SCAN": -42, "r²SCAN": -29, "HSEsol": -39}}, "meV_per_%_of_strain_under_uniaxial_stress": {"[1 0 0]": {"HSE06": -86, "DD-r²SCAN": -83, "r²SCAN": -75, "HSEsol": -80}}}}, {"charge": 1, "net_spin_μB": 1, "structure_in_HSE06": {"point_group_within_0.04_Å": "1", "in_words": "A site of Zn, which in the perfect crystal has 5 neighbours at a mean 2.06 Å, is empty, with 3 O at 1.96 to 2.09 Å and 1 O at 2.39 Å from its middle. A site of O, which in the perfect crystal has 4 neighbours at a mean 2.00 Å, is empty, with 1 Ga at 2.16 Å, 1 Zn at 2.21 Å and 1 Ga at 2.34 Å from its middle. The host's other largest moves are O by 0.33 Å. The largest moments, in μB, are 0.78 on O.", "nearest_atoms_Å": ["O 0.57 -0.83 -2.15", "O -0.57 -2.53 0.26", "O 2.58 -0.84 0.10", "Ga -2.65 0.81 -0.11", "Zn 0.65 2.66 -0.16", "O -2.17 0.83 1.79", "Ga -0.45 0.80 2.54", "O 0.38 -0.77 2.20"]}, "elastic_dipole_eV": {"HSE06": [7.6, 1.8, -1.3, 0.6, -1.1, 0.3], "DD-r²SCAN": [7.6, 1.9, -1.8, 0.7, -1.1, 0.2], "HSEsol": [6.6, 1.4, -1.8, 0.7, -1.4, 0.2]}, "relaxation_volume_Å3": {"HSE06": 1.5, "DD-r²SCAN": 1.3, "HSEsol": 1.1}, "relaxation_volume_with_the_Fermi_level_at_the_conduction_band_Å3": {"HSE06": 5.2, "DD-r²SCAN": 5.0, "HSEsol": 4.7}, "slopes_of_the_formation_energy": {"meV_per_%_of_biaxial_strain": {"(0 0 1)": {"HSE06": -109, "DD-r²SCAN": -116, "HSEsol": -101}}, "meV_per_%_of_strain_under_uniaxial_stress": {"[1 0 0]": {"HSE06": -77, "DD-r²SCAN": -78, "HSEsol": -71}}}}, {"charge": 0, "net_spin_μB": 0, "structure_in_HSE06": {"point_group_within_0.1_Å": "1", "in_words": "A site of Zn, which in the perfect crystal has 5 neighbours at a mean 2.06 Å, is empty, with 3 O at 2.01 to 2.16 Å and 1 O at 2.41 Å from its middle. A site of O, which in the perfect crystal has 4 neighbours at a mean 2.00 Å, is empty, with 1 Ga at 2.15 Å, 1 Zn at 2.20 Å and 1 Ga at 2.35 Å from its middle. The host's other largest moves are O by 0.33 Å.", "nearest_atoms_Å": ["O 0.57 -0.81 -2.20", "O -0.59 -2.56 0.29", "O 2.64 -0.84 0.17", "Ga -2.65 0.80 -0.10", "Zn 0.66 2.65 -0.17", "O -2.16 0.83 1.79", "Ga -0.45 0.79 2.55", "O 0.38 -0.78 2.21"]}, "elastic_dipole_eV": {"HSE06": [6.5, 1.0, -3.3, -0.1, 0.0, 0.6], "DD-r²SCAN": [6.1, 0.6, -3.8, -0.1, 0.0, 0.4], "r²SCAN": [5.4, 0.3, -3.9, 0.0, 0.0, 0.4], "HSEsol": [6.0, 0.7, -3.6, 0.0, 0.0, 0.5]}, "relaxation_volume_Å3": {"HSE06": 0.1, "DD-r²SCAN": -0.1, "r²SCAN": -0.3, "HSEsol": 0.0}, "slopes_of_the_formation_energy": {"meV_per_%_of_biaxial_strain": {"(0 0 1)": {"HSE06": -117, "DD-r²SCAN": -114, "r²SCAN": -104, "HSEsol": -111}}, "meV_per_%_of_strain_under_uniaxial_stress": {"[1 0 0]": {"HSE06": -77, "DD-r²SCAN": -74, "r²SCAN": -69, "HSEsol": -72}}}}], "levels": [{"transition": "(+2/+1)", "notes": ["In HSE06 the two levels of the charge +1 are in reverse order, so it's only metastable."], "above_the_valence_band_eV": {"HSE06": 0.91, "DD-r²SCAN": 1.14, "HSEsol": 0.92}, "growth_of_its_distance_from_the_valence_band_meV_per_GPa": {"HSE06": -12, "DD-r²SCAN": -7, "HSEsol": -10}, "growth_of_its_distance_from_the_conduction_band_meV_per_GPa": {"HSE06": 35, "DD-r²SCAN": 30, "HSEsol": 33}}, {"transition": "(+1/0)", "notes": ["In HSE06 the two levels of the charge +1 are in reverse order, so it's only metastable."], "above_the_valence_band_eV": {"HSE06": 0.57, "DD-r²SCAN": 1.17, "HSEsol": 0.47}, "growth_of_its_distance_from_the_valence_band_meV_per_GPa": {"HSE06": -9, "DD-r²SCAN": -9, "HSEsol": -7}, "growth_of_its_distance_from_the_conduction_band_meV_per_GPa": {"HSE06": 32, "DD-r²SCAN": 32, "HSEsol": 29}}], "agreement_of_the_methods": "Each of the defect's volumes and slopes has 3 to 4 methods. Of the 14 that aren't close to zero, they agree on every sign, and their range is a median 14% of the largest size. They agree on the order of the charges' volumes.", "series_in_HSE06": {"hydrostatic_pressure": {"volume_change_%": [-1.5, 0.0, 1.5], "pressure_GPa": [2.68, 0.0, -2.45], "band_gap_eV": [3.092, 3.032, 2.974], "charge_+2": {"change_in_formation_energy_meV": [42, 0, -71], "the_same_at_the_conduction_band_meV": [161, 0, -188], "mean_distance_from_an_empty_site_of_Zn_to_its_neighbours_less_any_that_has_left_its_site_Å": [2.041, 2.088, 2.135], "mean_distance_from_an_empty_site_of_O_to_its_neighbours_less_any_that_has_left_its_site_Å": [2.221, 2.242, 2.261]}, "charge_+1": {"change_in_formation_energy_meV": [11, 0, -35], "the_same_at_the_conduction_band_meV": [70, 0, -94], "mean_distance_from_an_empty_site_of_Zn_to_its_neighbours_Å": [2.09, 2.127, 2.165], "mean_distance_from_an_empty_site_of_O_to_its_neighbours_Å": [2.218, 2.238, 2.259]}, "charge_0": {"change_in_formation_energy_meV": [-10, 0, -13], "mean_distance_from_an_empty_site_of_Zn_to_its_neighbours_Å": [2.136, 2.171, 2.208], "mean_distance_from_an_empty_site_of_O_to_its_neighbours_Å": [2.214, 2.236, 2.257]}, "(+2/+1)_above_the_valence_band_eV": [0.874, 0.906, 0.941], "(+1/0)_above_the_valence_band_eV": [0.545, 0.566, 0.588], "notes": ["At -1.5%, 0 and +1.5%, the two levels of the charge +1 are in reverse order, so it isn't stable at any Fermi level there."]}, "biaxial_strain_on_(0 0 1)": {"strain_%": [-2.0, -1.0, 0.0, 1.0, 2.0], "stress_GPa": [-5.47, -2.64, 0.0, 2.47, 4.77], "volume_change_per_unit_strain": 0.71, "band_gap_eV": [3.303, 3.166, 3.032, 2.904, 2.783], "rise_of_the_valence_top_beyond_its_mean_slope_meV": [0, 0, 0, -1, -5], "charge_+2": {"change_in_formation_energy_meV": [62, 45, 0, -69, -163], "the_same_at_the_conduction_band_meV": [603, 312, 0, -326, -662], "mean_distance_from_an_empty_site_of_Zn_to_its_neighbours_less_any_that_has_left_its_site_Å": [2.047, 2.07, 2.088, 2.105, 2.124], "mean_distance_from_an_empty_site_of_O_to_its_neighbours_less_any_that_has_left_its_site_Å": [2.216, 2.229, 2.242, 2.254, 2.265]}, "charge_+1": {"change_in_formation_energy_meV": [202, 107, 0, -116, -242], "the_same_at_the_conduction_band_meV": [473, 240, 0, -245, -491], "mean_distance_from_an_empty_site_of_Zn_to_its_neighbours_Å": [2.114, 2.121, 2.127, 2.132, 2.137], "mean_distance_from_an_empty_site_of_O_to_its_neighbours_Å": [2.236, 2.237, 2.238, 2.239, 2.24]}, "charge_0": {"change_in_formation_energy_meV": [200, 110, 0, -124, -258], "mean_distance_from_an_empty_site_of_Zn_to_its_neighbours_Å": [2.165, 2.168, 2.171, 2.175, 2.18], "mean_distance_from_an_empty_site_of_O_to_its_neighbours_Å": [2.237, 2.236, 2.236, 2.236, 2.237]}, "(+2/+1)_above_the_valence_band_eV": [1.046, 0.968, 0.906, 0.858, 0.827], "(+1/0)_above_the_valence_band_eV": [0.564, 0.569, 0.566, 0.558, 0.55], "notes": ["At -2%, -1%, 0, +1% and +2%, the two levels of the charge +1 are in reverse order, so it isn't stable at any Fermi level there."]}, "uniaxial_stress_along_[1 0 0]": {"strain_%": [-1.0, 0.0, 1.0], "stress_GPa": [-1.73, 0.0, 1.7], "volume_change_per_unit_strain": 0.24, "band_gap_eV": [3.063, 3.032, 3.002], "charge_+2": {"change_in_formation_energy_meV": [81, 0, -92], "the_same_at_the_conduction_band_meV": [142, 0, -153], "mean_distance_from_an_empty_site_of_Zn_to_its_neighbours_less_any_that_has_left_its_site_Å": [2.082, 2.088, 2.093], "mean_distance_from_an_empty_site_of_O_to_its_neighbours_less_any_that_has_left_its_site_Å": [2.237, 2.242, 2.245]}, "charge_+1": {"change_in_formation_energy_meV": [73, 0, -81], "the_same_at_the_conduction_band_meV": [104, 0, -112], "mean_distance_from_an_empty_site_of_Zn_to_its_neighbours_Å": [2.123, 2.127, 2.131], "mean_distance_from_an_empty_site_of_O_to_its_neighbours_Å": [2.237, 2.238, 2.239]}, "charge_0": {"change_in_formation_energy_meV": [74, 0, -80], "mean_distance_from_an_empty_site_of_Zn_to_its_neighbours_Å": [2.169, 2.171, 2.174], "mean_distance_from_an_empty_site_of_O_to_its_neighbours_Å": [2.235, 2.236, 2.236]}, "(+2/+1)_above_the_valence_band_eV": [0.898, 0.906, 0.917], "(+1/0)_above_the_valence_band_eV": [0.566, 0.566, 0.567], "notes": ["At -1%, 0 and +1%, the two levels of the charge +1 are in reverse order, so it isn't stable at any Fermi level there."]}}, "run_times": ["HSE06 relaxation and search for lower states of the perfect supercell, in the DFT code (168 atoms): 39 s on one H100.", "HSE06 relaxation and search for lower states, in the DFT code (166 atoms): 44 s on one H100.", "HSE06 relaxations and searches for lower states under strain of the perfect supercell, in the DFT code, 3 runs (168 atoms): 62 to 110 s each on one H200.", "HSE06 relaxations and searches for lower states under strain, in the DFT code (166 atoms): 226 s on one H100.", "HSE06 relaxation and search for lower states, in the DFT code, 2 runs (166 atoms): 37 to 38 s each on one H200.", "HSE06 relaxations and searches for lower states under strain, in the DFT code, 2 runs (166 atoms): 205 to 260 s each on one H200.", "DD-r²SCAN relaxation and search for lower states of the perfect supercell, in the DFT code (168 atoms): 48 s on one H200.", "DD-r²SCAN relaxation and search for lower states, in the DFT code (166 atoms): 48 s on one H100.", "DD-r²SCAN relaxation and search for lower states, in the DFT code, 2 runs (166 atoms): 48 to 55 s each on one H200.", "r²SCAN relaxation and search for lower states of the perfect supercell, in the DFT code (168 atoms): 88 s on 16 vCPUs (AMD EPYC).", "r²SCAN relaxation and search for lower states, in the DFT code, 3 runs (166 atoms): 81 to 213 s each on 16 vCPUs (AMD EPYC).", "HSEsol relaxation and search for lower states of the perfect supercell, in the DFT code (168 atoms): 53 s on one H200.", "HSEsol relaxation and search for lower states, in the DFT code (166 atoms): 55 s on one H100.", "HSEsol relaxation and search for lower states, in the DFT code, 2 runs (166 atoms): 44 to 69 s each on one H200."]}